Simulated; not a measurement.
{"formula": "Cs4SrMg3F12", "space_group": "R-3m", "property": "effective masses", "method": {"name": "r²SCAN without spin–orbit coupling or phonons, as the bare bands' conductivity masses, averaged over each edge's carriers at 300 K", "program": "The DFT code and BoltzTraP2 26.3.1", "known_error": "We have no test on bands as narrow as its holes', whose masses depend strongly on the functional, and whose real carriers often hop as small polarons, while in our tests the electrons' masses of 12 semiconductors were 8% off HSE06's."}, "notes": ["A carrier's mass is the harmonic mean over directions.", "The distance to the next band is the least at one k-point, among the states within 0.1 eV of the edge.", "A density-of-states mass gives the effective density of states at 300 K, and can lie under the conductivity mass where a band isn't parabolic.", "Values are capped at 50 mₑ. A heavier mass is only rough, and the interpolation's noise can make it far too light.", "The remaining notes are on the crystal's structure and ground state.", "The gap of a halide in r²SCAN is typically 25 to 35% too narrow, by our tests."], "values": {"electron_mass_mₑ": 0.46, "electron_masses_by_direction_mₑ": {"in the ab plane": 0.48, "along c": 0.44}, "electron_density_of_states_mass_mₑ": 0.46, "effective_density_of_conduction_states_at_300_K_per_cm3": 7.8e+18, "conduction_bottom_at": "Γ", "distance_to_the_next_conduction_band_eV": 1.32, "hole_mass_mₑ": 41, "hole_masses_by_direction_mₑ": {"in the ab plane": 30, "along c": "over 50"}, "hole_density_of_states_mass_mₑ": 17, "effective_density_of_valence_states_at_300_K_per_cm3": 1.7e+21, "valence_top_at": "Γ", "distance_to_the_next_valence_band_eV": 0.04}, "structure": {"cell": {"a": 6.321, "c": 30.443}, "sites": [["Cs", "6c", 0, 0, 0.1323], ["Cs", "6c", 0, 0, 0.2821], ["Sr", "3a", 0, 0, 0], ["Mg", "3b", 0, 0, 0.5], ["Mg", "6c", 0, 0, 0.4111], ["F", "18h", 0.1373, 0.8627, 0.4575], ["F", "18h", 0.1527, 0.8473, 0.6221]], "relaxed_in": "r²SCAN", "starting_structure": "a guess, made by putting other elements into another crystal's structure, and relaxing or resizing it with learned potentials"}, "ground_state": {"method": "r²SCAN", "program": "dft", "energy_above_hull_meV_per_atom": 0, "magnetic_order": "none"}, "notes_on_the_results": {"notes": ["Holes, whose edge lies at Γ: 30.2 mₑ in the ab plane and 140 along c, with a harmonic mean of 40.9. Their density-of-states mass, with all bands and valleys, is 16.9 mₑ. At the edge's own wavevector, the next band lies 0.12 eV lower. Among the states within 0.1 eV of the edge, that vertical distance falls to about 0.04 eV."]}, "run_times": {"this_property": ["r²SCAN single point with band energies, 5 runs (20 atoms, 32 k-points): from 6 s (bands at 28 k-points) to 43 s (bands at 320 k-points) on 16 vCPUs (Intel Xeon), summing to 1.9 min.", "BoltzTraP2, band interpolation and Boltzmann transport (20 atoms, 13 bands, 162 irreducible k-points): 8 s on 4 vCPUs (AMD EPYC).", "Together these used 30 vCPU-minutes."]}}